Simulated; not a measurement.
{"property": "segregation of a dopant, solute or vacancy to a planar fault", "host": "W", "host_structure": "bcc", "fault": "coherent twin boundary on (1 1 2)", "guest": "Os on a site of W", "series": ["Guests on sites of W at the coherent twin boundary on (1 1 2) in bcc W"], "definition": "A segregation energy is that of the cell with the guest at a site, less that with it at the reference, 9.1 Å from the fault's middle. A negative one means that the fault binds the guest. The crystal is mirrored across the boundary.", "method": "r²SCAN, with plane waves and PAW, in a fixed periodic cell of 168 sites, in which the faults lie 18 Å apart and the guest 9.0 Å from its images. The learned potential PET-MAD, which knows no charge, relaxed 15 starts, with the guest or its neighbours pushed off each site. r²SCAN relaxed every atom, from each ideal site, keeping each start's symmetry, with each grain's centre held sideways, and also the joint centre of the two twin planes. The plane waves faded out smoothly about a cutoff of 540 eV, with Gaussian smearing of 0.2 eV, and energies are taken to zero width. It was relaxed on 4×4×1 k-points, and its energy is on 7×7×2. The DFT code's search for lower electronic states ran on each final structure, on the coarser mesh, and included magnetic ones. PBEsol and RPBE repeated the main sites as single points on r²SCAN's structures, at 330 and 330 eV. The structures were scaled by 0.995 for PBEsol and 1.009 for RPBE, which brings the pure host to that functional's own volume. There is no spin–orbit coupling, and no vibration or temperature. Neighbours are listed out to 3.35 Å, or to 1.22 times the nearest one's distance if that is more.", "known_errors": "These segregation energies haven't been checked against measurements. Wider or longer cells, or denser k-meshes, moved the energies of ten substitutional solutes in nonmagnetic elemental metals by 0.005 eV (5%) on average, and at most by 0.02. Larger cells weren't tried in compounds. A search with three times the starts and no symmetry changed one of 13 cases drawn at random, none of them an interstitial, by over 0.01 eV. That was Ni in TiN, by 0.06, which can leave its site in several directions. A metal's expansion is an estimate, corrected by the finer mesh's stress and a guessed stiffness, and can differ by 0.05 Å from its relaxed structure's.", "segregation_energy_on_the_site_nearest_the_fault's_middle_eV": {"r2SCAN": -0.458, "PBEsol": -0.442, "RPBE": -0.43}, "agreement": "The methods agree on the sign. They span 0.028, or 6% of their mean size.", "lowest_site_near_the_fault": {"height_ang": -1.37, "segregation_energy_eV": {"r2SCAN": -0.545, "PBEsol": -0.535, "RPBE": -0.52}}, "sites": [{"height_ang": 0.0, "segregation_energy_eV": {"r2SCAN": -0.458, "PBEsol": -0.442, "RPBE": -0.43}, "r2SCAN": {"without_the_guest": {"neighbours_ang": "2 W at 2.744, 6 W at 2.787, 4 W at 3.190, 2 W at 3.215", "bader_charge_e": 0.02}, "neighbours_ang": "1 W at 2.734, 2 W at 2.755, 1 W at 2.775, 4 W at 2.780, 4 W at 3.170, 2 W at 3.221", "move_off_the_site_ang": 0.02, "bader_charge_e": -1.1, "segregation_on_the_coarser_mesh_eV": -0.469}}, {"height_ang": -1.37, "segregation_energy_eV": {"r2SCAN": -0.545, "PBEsol": -0.535, "RPBE": -0.52}, "r2SCAN": {"without_the_guest": {"neighbours_ang": "1 W at 2.721, 2 W at 2.729, 3 W at 2.743, 2 W at 2.788, 1 W at 3.154, 2 W at 3.161, 2 W at 3.190", "bader_charge_e": -0.02}, "neighbours_ang": "1 W at 2.690, 2 W at 2.697, 1 W at 2.716, 1 W at 2.723, 1 W at 2.776, 2 W at 2.829, 1 W at 3.079, 2 W at 3.137, 2 W at 3.163", "move_off_the_site_ang": 0.07, "bader_charge_e": -1.14, "segregation_on_the_coarser_mesh_eV": -0.562}}, {"height_ang": -2.63, "segregation_energy_eV": {"r2SCAN": -0.209}, "r2SCAN": {"without_the_guest": {"neighbours_ang": "2 W at 2.729, 3 W at 2.743, 2 W at 2.752, 1 W at 2.785, 4 W at 3.163, 1 W at 3.172, 1 W at 3.215", "bader_charge_e": 0.0}, "neighbours_ang": "2 W at 2.728, 1 W at 2.737, 3 W at 2.760, 1 W at 2.765, 1 W at 2.776, 2 W at 3.125, 1 W at 3.152, 2 W at 3.158, 1 W at 3.199", "move_off_the_site_ang": 0.02, "bader_charge_e": -1.14, "segregation_on_the_coarser_mesh_eV": -0.222}}, {"height_ang": -7.81, "segregation_energy_eV": {"r2SCAN": -0.003}, "r2SCAN": {"without_the_guest": {"neighbours_ang": "7 W at 2.745, 1 W at 2.749, 6 W at 3.170", "bader_charge_e": 0.0}, "neighbours_ang": "7 W at 2.751, 1 W at 2.754, 6 W at 3.150", "move_off_the_site_ang": 0.0, "bader_charge_e": -1.16, "segregation_on_the_coarser_mesh_eV": -0.003}}, {"height_ang": -9.11, "role": "the reference", "stands_at_eV": 0.0, "r2SCAN": {"without_the_guest": {"neighbours_ang": "8 W at 2.745, 6 W at 3.169", "bader_charge_e": 0.0}, "neighbours_ang": "8 W at 2.751, 6 W at 3.149", "move_off_the_site_ang": 0.0, "bader_charge_e": -1.15}}], "relaxation_volume_at_the_reference_from_the_cell's_pressure_r2SCAN_ang3": -1.7, "clean_fault_r2SCAN": {"energy_mJ_per_m2": 827, "expansion_along_the_normal_ang": 0.09, "volume_for_each_site_ang3": 16.0}, "perfect_crystal_r2SCAN": {"space_group": "Im-3m (229)", "unstrained_cell_to_which_the_indices_refer": {"a_ang": 3.169, "b_ang": 3.169, "c_ang": 3.169, "alpha": 90.0, "beta": 90.0, "gamma": 90.0}, "bulk_modulus_at_fixed_shape_and_sites_GPa": 319}, "structures_r2SCAN": {"about": "The atoms are those nearest the guest, in Å from it, with z along the fault's normal.", "cell_ang": [[0.0, -8.963, 0.0], [8.233, 4.482, 0.0], [0.0, 0.0, 36.425]], "at_a_height_of_0.0_ang": ["Os 0.000 0.000 0.000", "W -2.734 0.000 0.000", "W -0.869 0.000 -2.614", "W -0.869 0.000 2.614", "W 2.775 0.000 0.000", "W 0.954 -2.230 -1.358", "W 0.954 -2.230 1.358", "W 0.954 2.230 -1.358", "W 0.954 2.230 1.358", "W -1.783 2.240 -1.360", "W -1.783 2.240 1.360", "W -1.783 -2.240 -1.360", "W -1.783 -2.240 1.360", "W 1.867 0.000 -2.625", "W 1.867 0.000 2.625", "W -3.616 0.000 -2.624", "W -3.616 0.000 2.624", "W 0.035 4.482 0.000", "W 0.046 -2.237 -3.924", "W 0.046 -2.237 3.924", "W 0.046 2.237 -3.924", "W 0.046 2.237 3.924", "W 3.699 -2.239 -1.369", "W 3.699 -2.239 1.369", "W 3.699 2.239 -1.369", "W 3.699 2.239 1.369"], "at_the_reference": ["Os 0.000 0.000 0.000", "W -0.917 2.247 1.295", "W 0.917 2.247 -1.295", "W -0.917 -2.247 1.295", "W 0.917 -2.247 -1.295", "W -0.919 0.000 -2.593", "W 0.919 0.000 2.593", "W 2.752 0.000 0.000", "W -2.752 0.000 0.000", "W -1.816 0.000 2.570", "W 1.816 0.000 -2.570", "W -1.819 2.228 -1.285", "W 1.819 2.228 1.285", "W -1.819 -2.228 -1.285", "W 1.819 -2.228 1.285", "W 0.006 2.238 3.878", "W -0.006 2.238 -3.878", "W -3.655 -2.239 1.291", "W 3.655 2.239 -1.291", "W 0.006 -2.238 3.878", "W -0.006 -2.238 -3.878", "W -3.655 2.239 1.291", "W 3.655 -2.239 -1.291", "W 3.657 0.000 2.584", "W -3.657 0.000 -2.584", "W 0.000 -4.482 0.000"]}, "run_times": ["r²SCAN relaxation of the perfect crystal, in the DFT code (1 atoms): 11 s on 8 vCPUs (AMD EPYC).", "a search of a boundary's structures on the learned potential PET-MAD (28 atoms): 39 s on 16 vCPUs (Intel Xeon).", "r²SCAN relaxation of a fault, with single points of it and of the perfect crystal, in the DFT code (28 atoms): 978 s on 16 vCPUs (AMD EPYC).", "a search of a guest's sites and forms on the learned potential PET-MAD (168 atoms): 43 s on 16 vCPUs (AMD EPYC).", "r²SCAN runs of the wide cell without a guest, in the DFT code, 2 runs (168 atoms): 186 to 742 s each on 16 vCPUs (AMD EPYC).", "r²SCAN relaxation and single point of a guest at one site, in the DFT code, 5 runs (168 atoms): 1,520 to 2,800 s each on 32 vCPUs (AMD EPYC).", "PBEsol search for the perfect crystal's volume, in the DFT code (1 atoms): 5 s on 8 vCPUs (AMD EPYC).", "PBEsol single points on r²SCAN's structures, in the DFT code, 3 runs (168 atoms): 1,069 to 1,420 s each on 16 vCPUs (AMD EPYC).", "RPBE search for the perfect crystal's volume, in the DFT code (1 atoms): 5 s on 8 vCPUs (AMD EPYC).", "RPBE single points on r²SCAN's structures, in the DFT code, 3 runs (168 atoms): 958 to 1,650 s each on 16 vCPUs (AMD EPYC)."]}